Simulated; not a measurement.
{"formula": "LiB15", "space_group": "Imma", "property": "plasma frequency and Fermi velocity", "method": {"name": "r²SCAN", "program": "The DFT code and BoltzTraP2 26.3.1", "known_error": "In our tests on 28 metals, its plasma frequencies missed the measured ones by 13% in the median and were mostly too high, most of all in the magnets Fe and FeSn, at 1.7 and 2.6 times the measured."}, "notes": ["BoltzTraP2 interpolated the bands from 16430 irreducible k-points. The sums over the Fermi surface are at 300 K, without spin–orbit coupling. The plasma frequency is Drude's, unscreened. All electrons are taken to have one mean free path λ, which isn't calculated. Correlations that make electrons heavier are left out."], "caution": "Some of these results are doubtful; see the notes after them.", "values": {"plasma_frequency_eV": 0.82, "rms_fermi_velocity_1e5_m_per_s": 3.07, "resistivity_times_mean_free_path_1e-16_ohm_m2": 240, "lowest_plasma_frequency_eV": 0.73, "highest_plasma_frequency_eV": 0.87, "resistivity_times_mean_free_path_along_best_axis_1e-16_ohm_m2": 213, "resistivity_times_mean_free_path_along_worst_axis_1e-16_ohm_m2": 313}, "structure": {"cell": {"a": 5.841, "b": 10.181, "c": 8.35}, "sites": [["Li", "4e", 0, 0.25, 0.1773], ["B", "4e", 0, 0.25, 0.7566], ["B", "8h", 0, 0.1033, 0.6519], ["B", "8h", 0, 0.1479, 0.9024], ["B", "8h", 0, 0.1649, 0.4501], ["B", "16j", 0.1598, 0.0473, 0.3334], ["B", "16j", 0.2469, 0.0824, 0.5343]], "relaxed_in": "r²SCAN", "starting_structure": "a guess, made by putting other elements into another crystal's structure, and relaxing or resizing it with learned potentials"}, "ground_state": {"method": "r²SCAN", "program": "dft", "energy_above_hull_meV_per_atom": 0, "magnetic_order": "none"}, "notes_on_the_results": {"notes": ["The plasma frequency is 0.87 eV along b, 0.84 along a and 0.73 along c, with a root mean square of 0.82. On their own k-mesh, these sums have 0.021 states per eV and atom at the Fermi level.", "The resistivity times λ is 213 × 10⁻¹⁶ Ω m² along b, 218 along a and 313 along c, with a harmonic mean of 240.", "In this method it has few carriers, whose number rests on a slight overlap of the bands, so these figures are only rough.", "The remaining notes are on the crystal's structure and ground state.", "The ground state's bands, in r²SCAN, touch or overlap only slightly, and that functional can close a real gap."]}, "run_times": {"this_property": ["r²SCAN single point with band energies, 28 runs (32 atoms, 192 k-points): from 14 s (bands at 144 k-points) to 2.2 min (bands at 1,482 k-points) on 16 vCPUs, summing to 26 min.", "BoltzTraP2, band interpolation and Boltzmann transport, 5 runs (32 atoms, 2 bands): from 2 s (54 irreducible k-points) to 29 s (2,547 irreducible k-points) on 4 vCPUs (Intel Xeon), summing to 41 s.", "BoltzTraP2, band interpolation and Boltzmann transport, 2 runs (32 atoms, 2 bands): 2.5 min (7,406 irreducible k-points) and 21 min (16,430 irreducible k-points) on 32 vCPUs (AMD EPYC).", "Together these used 20 vCPU-hours."]}}